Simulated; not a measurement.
{"series": "Local modes of H_i–O_i in SiGe, ordered as zinc blende (the real alloy is random), by charge", "what_changes": "the charge", "about": "These values are gathered from the members' own records, and the series may have further members that aren't given here. A pair of members is compared in the methods that have both. The methods disagree on it if two put it in opposite orders, each by more than any stated margin, and it's otherwise too close to tell if one is within that margin. Signs are counted likewise. A percentage is null where the mean size is within the margin. Agreement between methods doesn't show that they're right.", "quantities": [{"quantity": "the harmonic wavenumber of the highest local vibrational mode of the defect's light atoms and their neighbours, in cm⁻¹", "methods_and_checks": ["Plane-wave PAW DFT in VASP, by finite displacements, in cells of 64 to 224 sites. Each method relaxes the defect itself, on one fixed lattice. A mode counts as local only outside the host's phonon bands, so a defect with none may still vibrate faster than one whose mode lies in a gap between them. Another method's value is for the mode that is highest in r²SCAN, though it may not be that method's own highest. It's r²SCAN's value times their ratio, which may be from a smaller cell or fewer k-points. A small v is a vacancy. For modes of H, r²SCAN passed a check against 43 measured lines, mostly stretches, in Si, Ge, III–V and II–VI compounds and oxides. Taking the anharmonic fundamental where one is given, it was 3.3% off on average and 12% at worst, and its changes between defects in one host were 15% off, with the right sign in all 61 that were over 3%. Ten of those stretches have only a harmonic value, which was 5% too high on average. With the same anharmonic shifts, HSE06 was about 4% off (mostly too high), PBEsol 6% (mostly too low) and RPBE 3%."], "members": [{"member": "-1", "note": "In r²SCAN it lies 264% above the host's phonon bands. The light atom with the largest share is H (98%), which is nearest to Si at 1.60 Å.", "r²SCAN": 1513.0, "HSE06": 1537.0, "PBEsol": 1348.0, "RPBE": 1448.0}, {"member": "+1", "note": "In r²SCAN it lies 721% above the host's phonon bands. The light atom with the largest share is H (94%), which is nearest to O at 0.98 Å.", "r²SCAN": 3416.0, "HSE06": 3499.0, "PBEsol": 3180.0, "RPBE": 3290.0}], "agreement": {"margin": 10.0, "all methods": {"on_each_member's_sign": {"agree": 2, "disagree": 0}, "on_each_pair's_order": {"agree": 1, "disagree": 0}}, "HSE06 against r²SCAN": {"on_each_member's_sign": {"agree": 2, "disagree": 0}, "on_each_pair's_order": {"agree": 1, "disagree": 0}, "mean_difference": 53.5, "mean_absolute_difference_as_percent_of_the_mean_size": 2.2, "mean_absolute_difference_in_changes_between_members_as_percent_of_their_mean_size": 3.1}, "PBEsol against r²SCAN": {"on_each_member's_sign": {"agree": 2, "disagree": 0}, "on_each_pair's_order": {"agree": 1, "disagree": 0}, "mean_difference": -200.0, "mean_absolute_difference_as_percent_of_the_mean_size": 8.1, "mean_absolute_difference_in_changes_between_members_as_percent_of_their_mean_size": 3.7}, "RPBE against r²SCAN": {"on_each_member's_sign": {"agree": 2, "disagree": 0}, "on_each_pair's_order": {"agree": 1, "disagree": 0}, "mean_difference": -95.5, "mean_absolute_difference_as_percent_of_the_mean_size": 3.9, "mean_absolute_difference_in_changes_between_members_as_percent_of_their_mean_size": 3.2}}}]}